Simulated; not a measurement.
{"series": "Reactions with HCl in the gas: protolysis, by its H–Cl, at a precursor's iPr-amd", "what_changes": "the precursor, which may be a fragment of one or the product of its earlier exchanges, and may never have been made", "about": "These values are gathered from the members' own records, and the series may have further members that aren't given here. A pair of members is compared in the methods that have both. The methods disagree on it if two put it in opposite orders, each by more than any stated margin, and it's otherwise too close to tell if one is within that margin. Signs are counted likewise. A percentage is null where the mean size is within the margin. Agreement between methods doesn't show that they're right.", "quantities": [{"quantity": "the reaction's enthalpy at 298 K, in kJ/mol", "methods_and_checks": ["Single points in def2-TZVPD in PySCF, on ωB97X-D3(BJ) structures (or in a few cases ωB97X-V's) that the learned potential OrbMol-v2 proposed, with harmonic thermal terms. Each is one reaction of free molecules in the gas, which was listed by rule, and the pair may react faster in another way. Against measurements on small molecules, ωB97M-V missed three of our five marks. Its reaction enthalpies are off by 7 kJ/mol on average (8%) in 27 cases with no transition metal, which passed, and by 20 (24%) in 14 with one, which missed. Its 16 rates of abstraction are off threefold on average, which passed. Its 12 other rates are off twentyfold, and their changes between like cases by 106%, which missed. The worst are its only two of transition metals: Ti(NMe2)4 with NH3 is ten million times too slow, for no known reason, and Fe(CO)4 with H2, which changes spin, 20,000 times too fast. Its 20 activation energies are off by 7 kJ/mol (42%), which missed. In that order CCSD(T), which lacks that Ti case, is off by 6%, 16%, elevenfold, eightfold and 21%. Four more cases have no calculated rate. Nearly all the rates are of silanes and germanes, and none is of Mo, W, Ru, Rh or Ir, nor of an exchange between centres, a silylation, an addition to an oxo or a transfer of O."], "members": [{"member": "Co(iPr-amd)2 + HCl → Co(iPr-amd)Cl + HiPr-amd (iPr-amd is N,N'-diisopropylacetamidinate, C8H17N2) (Co(iPr-amd)2 as a quartet) (Co(iPr-amd)Cl as a quartet)", "note": "Its own record has doubts.", "ωB97M-V": -25.8, "PW6B95-D3(BJ)": -28.5, "PBE0-D3(BJ)": -27.7, "r²SCAN-D4": -28.5}, {"member": "Cu(iPr-amd) + HCl → CuCl + HiPr-amd (iPr-amd is N,N'-diisopropylacetamidinate, C8H17N2)", "note": "Its own record has doubts.", "ωB97M-V": -71.7, "PW6B95-D3(BJ)": -69.4, "PBE0-D3(BJ)": -70.5, "r²SCAN-D4": -60.1}], "agreement": {"margin": 4.0, "all methods": {"on_each_member's_sign": {"agree": 2, "disagree": 0}, "on_each_pair's_order": {"agree": 1, "disagree": 0}}, "PW6B95-D3(BJ) against ωB97M-V": {"on_each_member's_sign": {"agree": 2, "disagree": 0}, "on_each_pair's_order": {"agree": 1, "disagree": 0}, "mean_difference": -0.2, "mean_absolute_difference_as_percent_of_the_mean_size": 5.1, "mean_absolute_difference_in_changes_between_members_as_percent_of_their_mean_size": 10.9}, "PBE0-D3(BJ) against ωB97M-V": {"on_each_member's_sign": {"agree": 2, "disagree": 0}, "on_each_pair's_order": {"agree": 1, "disagree": 0}, "mean_difference": -0.35, "mean_absolute_difference_as_percent_of_the_mean_size": 3.2, "mean_absolute_difference_in_changes_between_members_as_percent_of_their_mean_size": 6.8}, "r²SCAN-D4 against ωB97M-V": {"on_each_member's_sign": {"agree": 2, "disagree": 0}, "on_each_pair's_order": {"agree": 1, "disagree": 0}, "mean_difference": 4.45, "mean_absolute_difference_as_percent_of_the_mean_size": 14.7, "mean_absolute_difference_in_changes_between_members_as_percent_of_their_mean_size": 31.2}}}]}